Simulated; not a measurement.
{"material": "amorphous Si₁₄Ga₆Te₈₀", "family": "chalcogenide glasses", "design": {"Ge": 0, "As": 0, "Sb": 0, "Si": 14, "Ga": 6, "chalcogens": {"Te": 100}}, "nominal_atomic_percent": {"Si": 14, "Ga": 6, "Te": 80.0}, "method": "One small cell of this glass, which a learned potential quenched from the melt. r²SCAN-D3 in the DFT code relaxed the atoms without spin, in a cell whose volume the potential had set, and HSE06 was run on the result. A gap lies between a cell's highest filled and lowest empty levels at Γ. The gap without tail states leaves about four orbitals per hundred atoms out of each band. The formation energy is from the elements' crystals, with no correction. The quench is many orders of magnitude faster than any real melt's, and the glass has no hydrogen or pores, so a deposited film may be denser or lighter. This composition may crystallise or unmix when it is really melted. In tests r²SCAN-D3 lowered the potential's resting cells by 20 to 75 meV/atom, so the potential's structures are approximate.", "check_against_measurements": "None of these values has been checked against measurements.", "atoms_in_the_cell": {"Ga": 6, "Si": 11, "Te": 64}, "shows_crystalline_order": false, "formation_energy_ev_per_atom": -0.008, "r2scan_gap_ev": 0.593, "r2scan_gap_without_tail_states_ev": 1.111, "hse06_gap_ev": 0.842, "hse06_gap_without_tail_states_ev": 1.498, "relaxation": {"converged": true, "steps": 17, "energy_change_ev": -3.05, "largest_force_left_ev_per_angstrom": 0.053}, "structure_from_the_learned_potential": {"cubic_cell_side_angstrom": 14.292, "positions_angstrom": {"Ga": [[13.417, 13.722, 5.738], [12.859, 10.338, 13.842], [9.715, 9.256, 11.976], [0.769, 6.075, 5.342], [5.822, 2.456, 7.123], [3.58, 11.761, 9.175]], "Si": [[13.56, 9.546, 5.038], [2.393, 5.168, 14.085], [9.7, 2.062, 6.709], [12.465, 2.94, 4.086], [11.996, 2.609, 0.153], [4.509, 1.422, 3.456], [10.86, 12.838, 12.322], [1.238, 4.219, 10.757], [2.617, 9.134, 6.436], [4.735, 12.999, 12.244], [11.54, 13.739, 0.052]], "Te": [[9.552, 7.62, 5.773], [6.783, 8.289, 9.007], [9.922, 1.257, 0.754], [8.739, 5.58, 11.697], [4.018, 3.101, 5.276], [0.123, 6.268, 13.782], [8.799, 5.715, 2.142], [6.754, 7.494, 5.634], [11.851, 11.765, 1.543], [2.261, 13.479, 12.487], [1.336, 13.142, 9.008], [10.046, 3.473, 4.66], [12.57, 8.381, 3.013], [3.183, 9.799, 10.869], [4.047, 6.929, 13.402], [11.673, 3.928, 12.288], [0.571, 6.634, 11.077], [2.441, 4.035, 8.528], [7.63, 0.633, 6.5], [0.779, 6.84, 2.813], [8.035, 11.595, 5.114], [7.273, 8.0, 11.815], [9.895, 9.463, 3.773], [7.066, 4.7, 7.779], [1.634, 14.031, 6.463], [14.162, 3.631, 5.823], [12.915, 0.548, 3.438], [5.628, 13.26, 9.912], [6.081, 0.158, 13.803], [7.691, 7.901, 0.849], [3.289, 6.772, 5.875], [13.5, 2.748, 10.553], [6.731, 2.119, 2.44], [12.727, 4.278, 1.92], [11.998, 1.072, 7.447], [5.001, 7.736, 1.607], [2.686, 1.549, 1.733], [10.093, 0.417, 10.835], [1.083, 9.803, 0.15], [12.22, 11.392, 6.099], [10.511, 13.188, 8.545], [4.388, 13.356, 4.299], [12.912, 11.624, 11.562], [10.726, 9.191, 9.579], [13.385, 7.652, 6.808], [7.223, 4.129, 13.475], [4.158, 1.944, 9.14], [2.655, 4.353, 2.171], [4.527, 10.658, 6.987], [8.179, 13.003, 2.729], [6.118, 9.697, 3.992], [2.751, 3.248, 12.518], [8.492, 10.461, 8.608], [9.306, 3.481, 8.787], [11.343, 8.195, 13.69], [1.578, 10.339, 4.451], [6.593, 4.694, 3.514], [1.995, 12.339, 0.73], [1.078, 8.994, 8.447], [5.589, 12.36, 1.919], [6.709, 2.022, 11.792], [13.668, 0.763, 14.028], [5.099, 10.555, 12.788], [8.775, 11.543, 12.835]]}}, "structure_relaxed_by_dft": {"cubic_cell_side_angstrom": 14.292, "positions_angstrom": {"Ga": [[13.304, 13.653, 5.628], [12.905, 10.253, 14.047], [9.742, 9.425, 11.953], [0.357, 6.167, 5.462], [6.113, 2.468, 7.392], [3.72, 11.586, 9.237]], "Si": [[13.203, 9.59, 5.05], [2.558, 5.403, 14.116], [9.832, 2.166, 6.616], [12.834, 2.816, 3.958], [12.12, 2.557, 0.001], [4.664, 1.558, 3.412], [10.988, 12.846, 12.427], [1.3, 4.356, 10.897], [2.225, 9.474, 6.668], [4.8, 13.005, 12.114], [11.706, 13.691, 0.144]], "Te": [[9.424, 7.37, 6.085], [6.481, 8.523, 9.25], [10.032, 1.241, 0.568], [8.888, 5.513, 11.932], [4.469, 3.144, 5.442], [0.308, 6.655, 13.965], [8.764, 5.38, 1.76], [6.507, 6.912, 5.85], [12.081, 11.804, 1.726], [2.33, 13.569, 12.358], [1.256, 12.737, 9.03], [10.357, 3.181, 4.381], [12.53, 8.427, 2.905], [2.973, 9.87, 11.022], [4.385, 6.6, 12.937], [12.012, 4.134, 12.26], [0.71, 6.795, 11.194], [3.114, 4.433, 9.109], [7.838, 0.648, 6.727], [0.655, 6.922, 2.944], [7.465, 10.878, 4.345], [7.414, 7.964, 11.826], [9.628, 9.046, 3.956], [7.204, 4.726, 8.226], [1.427, 13.995, 6.601], [0.121, 3.588, 5.783], [13.45, 0.47, 3.312], [5.68, 13.232, 9.779], [5.832, 0.481, 13.596], [7.863, 7.892, 0.949], [2.62, 6.985, 6.642], [13.533, 2.998, 10.264], [6.891, 1.997, 2.38], [12.961, 4.164, 1.781], [11.999, 0.982, 7.405], [5.091, 7.803, 1.139], [2.501, 2.202, 2.271], [10.419, 0.46, 10.901], [1.207, 9.673, 0.172], [11.756, 11.548, 5.786], [11.039, 13.034, 8.773], [4.443, 13.398, 3.916], [12.973, 11.502, 11.733], [10.538, 9.475, 9.461], [12.856, 7.669, 6.698], [7.442, 4.01, 13.716], [4.294, 1.878, 9.465], [3.162, 4.908, 2.25], [4.41, 10.66, 6.946], [7.981, 11.486, 1.378], [5.514, 8.917, 4.031], [2.149, 3.213, 12.982], [8.197, 10.625, 8.685], [9.78, 3.83, 8.536], [11.177, 8.25, 13.748], [1.234, 10.449, 4.587], [6.782, 4.552, 3.775], [1.859, 12.411, 0.592], [0.631, 9.987, 8.603], [4.95, 12.163, 1.37], [6.577, 2.152, 11.483], [13.733, 0.741, 13.758], [5.093, 10.602, 12.791], [8.663, 11.745, 12.655]]}}, "run_times": ["a learned potential's quench at 0.5 K/ps in LAMMPS, 4 melts to a run, 4 runs (400 atoms): 4,677 to 5,269 s each on 4 vCPUs (AMD EPYC).", "a learned potential's quench of 6 small cells in LAMMPS (78 atoms): 196 s on 4 vCPUs (AMD EPYC).", "r²SCAN-D3 relaxation, 6 runs (77 to 81 atoms): 184 to 1,385 s each on 16 vCPUs (AMD EPYC, Intel Xeon).", "r²SCAN-D3 single point, 6 runs (77 to 81 atoms): 8 to 18 s each on 16 vCPUs (AMD EPYC, Intel Xeon).", "HSE06 single point, 6 runs (77 to 81 atoms): 42 to 96 s each on 16 vCPUs (AMD EPYC, Intel Xeon)."]}